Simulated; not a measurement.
{"material": "Fm-3m SrO(100) on Pna2₁ BiInO₃(110)", "family": "junctions of semiconductors and insulators", "design": {"substrate": "BiInO3", "film": "SrO", "fit": 1}, "method": "One abrupt interface between two stoichiometric slabs in vacuum, at 0 K, with the film strained to the substrate. Indices are on the axes of each space group's standard setting. Each crystal was relaxed beforehand in r²SCAN+rVV10 in VASP. The learned potential PET-MAD ranked its faces and endings, and with D3 chose the arrangement, and but for magnetic metals and some other magnets set the film's thinning and inner displacements and each slab's far face, which DFT holds as they are. r²SCAN+rVV10 in our DFT code (PAW, 480 eV, dipole correction) relaxed up to 6 Å on each side of the interface, and the same atoms of each slab alone, for up to three pairs of endings. The values are those of the pair with the highest work of separation less the cost of its two cuts, which is the potential's less what the bare slabs gain in DFT. Band edges are those of the unstrained bulk crystals in HSE06, plus any spin–orbit shift, lined up by the atoms' potentials in each slab's middle, and followed to the interface along any field there. The spin–orbit shifts of BiInO₃ are HSE06's own, on that build. They're how far the whole zone's edges move, against the mean potential, when the coupling is turned on. The spin–orbit shifts of SrO are from r²SCAN in VASP.", "check_against_measurements": {"summary": "The valence offsets were compared with published measurements on 103 pairs, whatever face was measured, and the conduction offsets on 40, many of them derived from measured gaps. They were 0.91 and 0.93 eV off (root mean square). Half of the valence offsets were within 0.38 eV, but 19 missed by over 1 eV, and the worst by 3.9 eV. Sorted afterwards, those with a face that is said to be made neutral by a partly filled plane, or with a warning of a field, did no better than predicting no change, and those with a gap of over 6 eV were about 1.2 eV off. The work and the dipole are unchecked. About a fifth of the library was added after this comparison: most of its magnets, ordered alloys and semimetals, every crystal of over 24 atoms, and those with Pr, Nd or a noble gas.", "properties": {"valence offset": {"bar": "missed, with a mean error in a change of 0.92 eV, against a bar of 0.35 and 1.76 for predicting no change", "least_change_taken_as_resolved": "0.95 eV"}, "conduction offset": {"bar": "missed, with a mean error in a change of 0.70 eV, against a bar of 0.35 and 1.42 for predicting no change", "least_change_taken_as_resolved": "0.95 eV"}}}, "known_limit": "Our DFT code often warns that a k-mesh, which is shifted off Γ, lacks the crystal's symmetry. For 107 bulk crystals with that warning, the HSE06 gaps were within 0.1 eV of VASP's. Its effect on the slabs is untested.", "warnings": ["Nothing tests how far the two crystals would react in time, or whether this interface could be grown. Other faces, endings or oxygen contents can give very different values."], "caution": "Some of these results are doubtful; see the notes after them.", "substrate": {"formula": "BiInO3", "space_group": "Pna2_1", "lattice_lengths_A": [5.972, 5.618, 8.322], "face": "(110)", "cells_in_the_ending": 1, "outer_planes_before_relaxing": "Bi₂O₂, O₂ at 1.4 Å, O₂ at 1.7 Å, In₄O at 2.1 Å (the cut goes through a plane of Bi₄O₄, and leaves it partly filled, with Bi₂O₂)", "on_the_relaxed_bare_face": "each element's outermost atom lies at a depth of 0.0 Å for O, 0.3 Å for Bi and 1.9 Å for In", "hse06_gap_eV": 3.68, "r2scan_rvv10_gap_without_spin_orbit_coupling_eV": 3.42, "spin_orbit_coupling_included": true, "bare_ionisation_energy_eV": 6.25, "bare_electron_affinity_eV": 2.57}, "film": {"formula": "SrO", "space_group": "Fm-3m", "lattice_lengths_A": [5.149, 5.149, 5.149], "face": "(100)", "cells_in_the_ending": 1, "outer_planes_before_relaxing": "SrO, SrO at 2.6 Å", "on_the_relaxed_bare_face": "each element's outermost atom lies at a depth of 0.0 Å for Sr and 0.1 Å for O", "note": "The lattice lengths are the unstrained crystal's, and the bare levels the strained film's.", "hse06_gap_eV": 4.77, "r2scan_rvv10_gap_without_spin_orbit_coupling_eV": 3.75, "spin_orbit_coupling_included": true, "bare_ionisation_energy_eV": 4.94, "bare_electron_affinity_eV": 0.17}, "fit": "5 cells of SrO(100) on 1 of BiInO₃(110), with [031] along [1-10], in 68.2 Å² and 170 atoms; the film is strained by +2.2% and +0.7% in the plane and −0.5% along its normal", "values": {"valence_offset_eV": 0.27, "conduction_offset_eV": 1.36, "work_of_separation_J_per_m2": 0.88, "shortest_distance_across_A": 2.19, "interface_dipole_eV": -1.04, "alignment": "staggered (type II), with the lower conduction edge in BiInO₃ and the higher valence edge in SrO"}, "standard_errors": {"work_of_separation_J_per_m2": 0.06, "valence_offset_eV": 0.15, "conduction_offset_eV": 0.15, "interface_dipole_eV": 0.01}, "definitions": {"valence_offset_eV": "The film's valence edge less the substrate's.", "conduction_offset_eV": "The film's conduction edge less the substrate's.", "work_of_separation_J_per_m2": "The energy to part the interface into two relaxed slabs, with the film still strained.", "shortest_distance_across_A": "The shortest distance between an atom of the substrate and one of the film.", "interface_dipole_eV": "How far joining raises the film's levels against the substrate's, from where a common vacuum level puts them.", "standard_errors": "Rough allowances for tied endings, a field in a slab, charge in r²SCAN's bands or a semimetal's gap on the k-mesh. They aren't statistical, and leave out the method's own error."}, "search": ["the learned potential PET-MAD, with D3's dispersion, relaxed 48 placings of 3 pairs of endings, and has a work of separation of 0.91 J/m² for this one", "BiInO₃ ends, before relaxing and in one cell of its face, in Bi₂O₂, O₂ at 1.4 Å, O₂ at 1.7 Å, In₄O at 2.1 Å (the cut goes through a plane of Bi₄O₄, and leaves it partly filled, with Bi₂O₂)", "SrO ends, before relaxing and in one cell of its face, in SrO, SrO at 2.6 Å"], "other_endings": ["in the same DFT with BiInO₃ ending in another arrangement of the same planes, which ranks 0.01 J/m² behind: valence offset −0.03 eV, conduction offset +1.06 eV, dipole −1.02 eV and work of separation 0.75 J/m², with a bare ionisation energy of 5.93 eV for BiInO₃ and O–Bi nearest across (its joined cell's furthest atom, of O, moved 0.67 Å)", "in the same DFT with BiInO₃ ending in BiO₂, Bi at 0.5 Å, O₂ at 1.6 Å, O₂ at 1.9 Å (the cut goes through a plane of Bi₂O₄, and leaves it partly filled, with BiO₂), which ranks 0.08 J/m² behind: valence offset +0.25 eV, conduction offset +1.34 eV, dipole −0.95 eV and work of separation 0.71 J/m², with a bare ionisation energy of 6.15 eV for BiInO₃ and O–Bi nearest across (its joined cell's furthest atom, of O, moved 0.65 Å)", "another pair of endings ties with the first, in this ranking or in the potential's alone, so its values could have come first"], "bonding": "shortest distance across 2.19 Å (O–Bi, the film's atom first); contacts within 1.17 times their covalent radii and 0.7 Å of both atoms' shortest: O–Bi 2.9 per nm² at 2.19–2.43 Å, Sr–O 7.3 per nm² at 2.49–3.03 Å", "structure": {"cell_A": [[8.199, 0.0, 0.0], [0.0, 8.322, 0.0], [0.0, 0.0, 51.2]], "symbols": "O O Bi Bi O O O O In In In In O O O O Bi Bi O O O O Bi Bi O O O O In In In In O O O O Bi Bi O O O O Bi Bi O O O O In In In In O O O O Bi Bi O O O O Bi Bi O O O O In In In In O O O O Bi Bi O O O O Bi Bi O O O O In In In In O O O O Bi Bi O O Sr O Sr O Sr O Sr O Sr O Sr O Sr O Sr O Sr O Sr O Sr O Sr O Sr O Sr O Sr O Sr O Sr O Sr O Sr O Sr O Sr O Sr O Sr O Sr O Sr O Sr O Sr O Sr O Sr O Sr O Sr O Sr O Sr O Sr O Sr O", "substrate_atoms": 100, "positions_from_the_learned_potential_A": [[2.92, 5.25, 6.81], [8.0, 5.93, 6.74], [0.98, 4.32, 7.03], [4.97, 4.27, 7.05], [5.21, 6.03, 8.12], [6.96, 3.77, 8.12], [5.2, 1.1, 8.49], [2.43, 8.14, 8.59], [3.12, 6.22, 8.67], [7.14, 1.85, 8.86], [7.25, 6.09, 8.69], [3.21, 1.72, 8.84], [3.89, 3.71, 8.84], [1.15, 5.23, 9.05], [7.47, 8.07, 9.41], [1.05, 1.97, 9.42], [1.21, 0.0, 10.52], [5.32, 8.3, 10.56], [6.74, 5.41, 10.74], [6.38, 1.95, 10.87], [3.67, 6.05, 10.75], [3.42, 1.2, 10.91], [4.83, 4.21, 10.98], [0.74, 4.13, 11.08], [0.91, 6.07, 12.12], [2.69, 3.87, 12.18], [0.85, 1.2, 12.45], [6.38, 8.03, 12.58], [7.02, 6.02, 12.86], [2.92, 1.86, 12.86], [2.93, 6.02, 12.86], [7.02, 1.86, 12.86], [7.67, 3.87, 13.14], [4.99, 5.37, 13.27], [3.16, 8.03, 13.52], [4.95, 1.94, 13.58], [5.1, 8.31, 14.66], [1.01, 8.31, 14.67], [2.39, 5.37, 14.86], [2.08, 1.94, 14.89], [7.62, 6.1, 14.93], [7.3, 1.2, 14.95], [0.49, 4.15, 15.14], [4.6, 4.15, 15.15], [4.75, 6.1, 16.23], [6.54, 3.87, 16.3], [4.7, 1.2, 16.55], [2.03, 8.03, 16.68], [2.67, 6.02, 16.95], [6.77, 1.86, 16.95], [6.78, 6.02, 16.95], [2.67, 1.86, 16.96], [3.32, 3.87, 17.23], [0.64, 5.37, 17.36], [7.01, 8.03, 17.61], [0.6, 1.94, 17.67], [0.75, 8.31, 18.75], [4.86, 8.31, 18.76], [6.24, 5.37, 18.95], [5.93, 1.94, 18.98], [3.27, 6.1, 19.02], [2.95, 1.2, 19.05], [4.34, 4.15, 19.23], [0.25, 4.15, 19.25], [0.4, 6.1, 20.33], [2.19, 3.87, 20.39], [0.35, 1.2, 20.64], [5.88, 8.03, 20.77], [6.52, 6.02, 21.04], [2.42, 1.86, 21.04], [2.43, 6.02, 21.05], [6.52, 1.86, 21.05], [7.17, 3.87, 21.32], [4.49, 5.37, 21.45], [2.63, 8.04, 21.76], [4.43, 1.94, 21.76], [4.58, 0.05, 22.88], [0.52, 0.03, 22.84], [1.9, 5.32, 23.02], [1.56, 2.0, 23.07], [7.23, 6.1, 23.08], [6.81, 1.31, 23.12], [0.0, 4.04, 23.22], [4.06, 4.16, 23.43], [4.26, 6.1, 24.53], [6.1, 3.97, 24.45], [4.17, 1.33, 24.67], [1.62, 7.96, 24.85], [2.09, 5.92, 25.09], [6.27, 1.96, 25.12], [6.36, 6.01, 25.02], [2.1, 1.99, 25.18], [2.72, 3.98, 25.44], [0.09, 5.84, 26.04], [6.48, 7.98, 25.69], [0.05, 1.84, 25.77], [0.15, 8.09, 26.68], [4.32, 0.35, 27.04], [5.45, 2.08, 27.05], [2.54, 1.39, 27.15], [3.54, 3.46, 44.46], [2.72, 5.96, 44.4], [2.72, 5.95, 41.94], [3.54, 3.46, 41.94], [3.54, 3.45, 39.38], [2.72, 5.95, 39.38], [2.72, 5.95, 36.81], [3.54, 3.45, 36.81], [3.54, 3.45, 34.25], [2.72, 5.95, 34.25], [2.7, 5.88, 31.64], [3.55, 3.43, 31.75], [3.48, 3.46, 28.58], [2.71, 5.93, 29.1], [5.18, 6.79, 44.46], [4.36, 0.97, 44.4], [4.36, 0.96, 41.94], [5.18, 6.79, 41.94], [5.18, 6.78, 39.38], [4.36, 0.96, 39.38], [4.36, 0.96, 36.81], [5.18, 6.78, 36.81], [5.18, 6.78, 34.25], [4.36, 0.96, 34.25], [4.37, 0.99, 31.7], [5.19, 6.77, 31.72], [5.2, 6.58, 29.31], [4.37, 0.71, 29.22], [0.26, 5.12, 44.46], [7.64, 7.62, 44.4], [7.64, 7.61, 41.94], [0.26, 5.12, 41.94], [0.26, 5.12, 39.38], [7.64, 7.62, 39.38], [7.64, 7.62, 36.81], [0.26, 5.12, 36.81], [0.26, 5.12, 34.25], [7.64, 7.62, 34.25], [7.63, 7.61, 31.69], [0.26, 5.18, 31.69], [0.28, 5.07, 28.9], [7.6, 7.65, 29.03], [1.9, 0.13, 44.46], [1.08, 2.63, 44.4], [1.08, 2.62, 41.94], [1.9, 0.13, 41.94], [1.9, 0.13, 39.38], [1.08, 2.62, 39.38], [1.08, 2.62, 36.81], [1.9, 0.13, 36.81], [1.9, 0.13, 34.25], [1.08, 2.62, 34.25], [1.1, 2.7, 31.7], [1.89, 0.13, 31.73], [1.87, 0.23, 29.34], [1.04, 2.72, 29.31], [6.82, 1.79, 44.46], [6.0, 4.3, 44.4], [6.0, 4.29, 41.94], [6.81, 1.79, 41.94], [6.82, 1.79, 39.38], [6.0, 4.29, 39.38], [6.0, 4.29, 36.81], [6.82, 1.79, 36.81], [6.82, 1.79, 34.25], [6.0, 4.29, 34.25], [5.99, 4.24, 31.7], [6.8, 1.77, 31.7], [6.84, 1.98, 29.11], [6.01, 4.32, 29.25]], "relaxed_positions_A": [[2.92, 5.25, 6.81], [8.0, 5.93, 6.74], [0.98, 4.32, 7.03], [4.97, 4.27, 7.05], [5.21, 6.03, 8.12], [6.96, 3.77, 8.12], [5.2, 1.1, 8.49], [2.43, 8.14, 8.59], [3.12, 6.22, 8.67], [7.14, 1.85, 8.86], [7.25, 6.09, 8.69], [3.21, 1.72, 8.84], [3.89, 3.71, 8.84], [1.15, 5.23, 9.05], [7.47, 8.07, 9.41], [1.05, 1.97, 9.42], [1.21, 0.0, 10.52], [5.32, 8.3, 10.56], [6.74, 5.41, 10.74], [6.38, 1.95, 10.87], [3.67, 6.05, 10.75], [3.42, 1.2, 10.91], [4.83, 4.21, 10.98], [0.74, 4.13, 11.08], [0.91, 6.07, 12.12], [2.69, 3.87, 12.18], [0.85, 1.2, 12.45], [6.38, 8.03, 12.58], [7.02, 6.02, 12.86], [2.92, 1.86, 12.86], [2.93, 6.02, 12.86], [7.02, 1.86, 12.86], [7.67, 3.87, 13.14], [4.99, 5.37, 13.27], [3.16, 8.03, 13.52], [4.95, 1.94, 13.58], [5.1, 8.31, 14.66], [1.01, 8.31, 14.67], [2.39, 5.37, 14.86], [2.08, 1.94, 14.89], [7.62, 6.1, 14.93], [7.3, 1.2, 14.95], [0.49, 4.15, 15.14], [4.6, 4.15, 15.15], [4.75, 6.1, 16.23], [6.54, 3.87, 16.3], [4.7, 1.2, 16.55], [2.03, 8.03, 16.68], [2.67, 6.02, 16.95], [6.77, 1.86, 16.95], [6.78, 6.02, 16.95], [2.67, 1.86, 16.96], [3.32, 3.87, 17.23], [0.64, 5.37, 17.36], [7.01, 8.03, 17.61], [0.6, 1.94, 17.67], [0.75, 8.31, 18.75], [4.86, 8.31, 18.76], [6.24, 5.37, 18.95], [5.93, 1.94, 18.98], [3.27, 6.1, 19.02], [2.95, 1.2, 19.05], [4.34, 4.15, 19.23], [0.25, 4.15, 19.25], [0.4, 6.1, 20.33], [2.19, 3.87, 20.39], [0.35, 1.2, 20.64], [5.88, 8.03, 20.77], [6.52, 6.02, 21.04], [2.42, 1.86, 21.04], [2.43, 6.02, 21.05], [6.52, 1.86, 21.05], [7.17, 3.87, 21.32], [4.49, 5.37, 21.45], [2.62, 8.04, 21.74], [4.44, 1.93, 21.73], [4.58, 0.07, 22.9], [0.53, 0.03, 22.87], [1.88, 5.33, 23.01], [1.56, 1.99, 23.06], [7.22, 6.09, 23.08], [6.78, 1.29, 23.12], [-0.0, 4.05, 23.22], [4.06, 4.15, 23.46], [4.25, 6.07, 24.54], [6.1, 3.97, 24.48], [4.17, 1.37, 24.64], [1.64, 7.98, 24.83], [2.09, 5.93, 25.09], [6.27, 1.95, 25.14], [6.35, 6.01, 25.02], [2.1, 1.97, 25.2], [2.71, 3.97, 25.38], [0.1, 5.85, 26.03], [6.48, 7.97, 25.7], [0.05, 1.82, 25.76], [0.14, 8.07, 26.71], [4.32, 0.36, 27.08], [5.46, 2.07, 27.06], [2.55, 1.41, 27.17], [3.53, 3.45, 44.47], [2.71, 5.96, 44.41], [2.71, 5.95, 41.95], [3.53, 3.45, 41.95], [3.53, 3.45, 39.38], [2.71, 5.95, 39.38], [2.71, 5.95, 36.82], [3.53, 3.45, 36.82], [3.53, 3.45, 34.26], [2.71, 5.95, 34.26], [2.7, 5.88, 31.67], [3.55, 3.43, 31.72], [3.48, 3.44, 28.66], [2.71, 5.95, 29.13], [5.17, 6.78, 44.47], [4.35, 0.96, 44.41], [4.35, 0.95, 41.95], [5.17, 6.78, 41.95], [5.17, 6.78, 39.38], [4.35, 0.95, 39.38], [4.35, 0.95, 36.82], [5.17, 6.78, 36.82], [5.17, 6.78, 34.26], [4.35, 0.95, 34.26], [4.36, 0.98, 31.73], [5.19, 6.76, 31.72], [5.19, 6.57, 29.32], [4.36, 0.71, 29.24], [0.25, 5.12, 44.47], [7.63, 7.62, 44.41], [7.63, 7.61, 41.95], [0.25, 5.12, 41.95], [0.25, 5.12, 39.38], [7.63, 7.61, 39.38], [7.63, 7.61, 36.82], [0.25, 5.12, 36.82], [0.25, 5.12, 34.26], [7.63, 7.61, 34.26], [7.62, 7.61, 31.72], [0.25, 5.18, 31.67], [0.29, 5.06, 28.95], [7.58, 7.68, 28.98], [1.89, 0.12, 44.47], [1.07, 2.63, 44.41], [1.07, 2.62, 41.95], [1.89, 0.12, 41.95], [1.89, 0.12, 39.38], [1.07, 2.62, 39.38], [1.07, 2.62, 36.82], [1.89, 0.12, 36.82], [1.89, 0.12, 34.26], [1.07, 2.62, 34.26], [1.1, 2.7, 31.73], [1.88, 0.12, 31.74], [1.87, 0.23, 29.35], [1.03, 2.71, 29.34], [6.81, 1.79, 44.47], [5.99, 4.29, 44.41], [5.99, 4.28, 41.95], [6.81, 1.79, 41.95], [6.81, 1.79, 39.38], [5.99, 4.28, 39.38], [5.99, 4.28, 36.82], [6.81, 1.79, 36.82], [6.81, 1.79, 34.26], [5.99, 4.28, 34.26], [5.99, 4.24, 31.72], [6.79, 1.77, 31.7], [6.84, 1.98, 29.14], [6.01, 4.32, 29.28]], "largest_force_eV_per_A": 0.035}, "notes_on_the_results": {"warnings": ["BiInO₃'s bare levels, and so the dipole, are those of its partly filled plane, and may be far from a real surface's. So may the line-up, where the crystals hardly bond.", "The comparison with measurements had no search of the whole zone, and took every spin–orbit shift from r²SCAN, so it doesn't test how the edges of BiInO₃ are found here."]}, "run_times": ["structure search with the learned potential PET-MAD and D3 (170 atoms): 725 s on 16 vCPUs (AMD EPYC).", "r²SCAN+rVV10 potentials and edges of a bulk crystal in our DFT code, 2 runs (2 to 20 atoms): 6 to 10 s each on 16 vCPUs (AMD EPYC, Intel Xeon).", "HSE06 band edges of a bulk crystal in our DFT code (20 atoms): 13 s on 60 vCPUs (AMD EPYC).", "HSE06 band edges of a bulk crystal in our DFT code (2 atoms): 6 s on 16 vCPUs (Intel Xeon).", "r²SCAN+rVV10 relaxation of a slab in our DFT code, 7 runs (70 to 170 atoms): 43 to 663 s each on 16 vCPUs (AMD EPYC, Intel Xeon).", "r²SCAN+rVV10 single point of a slab in our DFT code, 7 runs (70 to 170 atoms): 45 to 695 s each on 16 vCPUs (AMD EPYC, Intel Xeon).", "HSE06 band edges of BiInO₃, at listed points and over the zone, in our DFT code (20 atoms): 39 s on 16 vCPUs (Intel Xeon).", "HSE06 band edges of BiInO₃ over the zone, without and with spin–orbit coupling, each started from r²SCAN, in our DFT code (20 atoms): 426 s on 16 vCPUs (Intel Xeon).", "HSE06 band edges of SrO, at listed points and over the zone, in our DFT code (2 atoms): 7 s on 16 vCPUs (Intel Xeon)."]}